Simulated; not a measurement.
{"formula": "LaYV2O8", "space_group": "I-4m2", "property": "Bader charges", "method": {"name": "r²SCAN, with Bader's analysis of the density", "program": "our DFT code", "known_error": "In our tests on over 100 crystals, our DFT code's and VASP's mean charges of an element differed by 0.01 e in the median, and by about 0.3 e at most, in perchlorates, where our DFT code's match a calculation with all the electrons."}, "notes": ["A Bader charge is not an oxidation state: in a salt it's usually smaller, and in an alloy it also counts how the atoms share the space.", "Our own script averages the atoms' charges, and gives any maximum of the density on a bond between two like atoms of a non-metal or metalloid to those atoms.", "The remaining notes are on the crystal's structure and ground state.", "In our tests on thirteen oxides of pentavalent V, the gap in r²SCAN was from 13% narrower than the measured one to 30% wider, and more often wider."], "structure": {"cell": {"a": 7.304, "c": 6.412}, "sites": [["La", "2a", 0, 0, 0], ["Y", "2c", 0, 0.5, 0.25], ["V", "2b", 0, 0, 0.5], ["V", "2d", 0, 0.5, 0.75], ["O", "8i", 0.1848, 0, 0.6645], ["O", "8i", 0.3242, 0, 0.0747]], "relaxed_in": "r²SCAN", "starting_structure": "a guess, made by putting other elements into another crystal's structure, and relaxing or resizing it with learned potentials"}, "values": {"mean_charges_e": {"La": 2.25, "Y": 2.33, "V": 2.26, "O": -1.14}, "mean_basin_volumes_Å3": {"La": 17.2, "Y": 12.5, "V": 7.5, "O": 15.8}}, "ground_state": {"method": "r²SCAN", "program": "our DFT code", "energy_above_hull_meV_per_atom": 18, "magnetic_order": "none"}, "run_times": {"this_property": ["Our DFT code, r²SCAN single point with Bader charges (12 atoms, 6×6×6 k-mesh): 17 s on 4 vCPUs (AMD EPYC)."]}}